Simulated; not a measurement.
{"series": "The size of B on a site of Si in crystals with a gap, at the charge 0", "what_changes": "the host", "about": "These values are gathered from the members' own records, and the series may have further members that aren't given here. A pair of members is compared in the methods that have both. The methods disagree on it if two put it in opposite orders, each by more than any stated margin, and it's otherwise too close to tell if one is within that margin. Signs are counted likewise. A percentage is null where the mean size is within the margin. Agreement between methods doesn't show that they're right.", "quantities": [{"quantity": "the relaxation volume, in Å³", "methods_and_checks": ["Plane-wave PAW DFT, from supercells' stresses, with each method on its own lattice. Against measurements, and as a share of their mean size, HSE06 missed the volumes of 12 dopants in Si, Ge, GaAs and diamond by 20% on average, the pressure shifts of 16 levels in Si, Ge, GaAs and InP by 19%, and the traceless dipoles of 6 defects in Si and diamond by 26%, with every clear sign right. Most of those levels' shifts are largely the band's own. No other host was checked, and so no oxide or nitride."], "members": [{"member": "3C-SiC", "HSE06": -4.2, "DD-r²SCAN": -3.9, "r²SCAN": -4.4}, {"member": "4H-SiC", "HSE06": -4.2, "DD-r²SCAN": -3.9, "HSEsol": -4.6}, {"member": "orthorhombic Si2N2O", "HSE06": -9.1, "DD-r²SCAN": -8.5, "r²SCAN": -9.3}, {"member": "zircon-type HfSiO4", "DD-r²SCAN": -5.3, "HSEsol": -5.8}, {"member": "α-quartz", "note": "This volume may depend on the supercell."}, {"member": "β-Si3N4", "HSE06": -6.5, "DD-r²SCAN": -6.1, "r²SCAN": -6.6}]}]}